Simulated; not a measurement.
{"formula": "W2Ru3Os3", "space_group": "Pm", "property": "orbital make-up of the electronic states", "method": {"name": "r²SCAN, with Löwdin's projections of the states", "program": "our DFT code", "known_error": "In our tests on 61 crystals, our DFT code and VASP agreed within 0.05 eV on a centre and 1 point on a share nine times in ten, but another choice of orbitals often changes a share by 10 to 60% of itself, and typically moves a centre by 0.1 eV, or by 0.3 for an early metal's d and 0.7 for a metal's p."}, "notes": ["Our DFT code projects the states on free atoms' orbitals, made orthogonal by Löwdin's method, and our own script averages over energy, so counts and shares are approximate.", "A shell's centre is the mean energy of the middle 80% of its filled states, over all its element's atoms, and its marks are the means around their 10% and 90% points. Its count includes its share of the bonds, so a formally empty shell has one too.", "Energies are from the Fermi level, and states are counted down to −12 eV, or −17 for W 5d. A shell may have gaps between its marks, so its centre is a mean and needn't be a level. Weight in a distant band can pull a mark far out, and the centre too.", "Densities of states are of both spins, and are converged to about 5%, except beside narrow peaks and in dips. Those at the Fermi level are averaged over about 0.1 eV, so beside a steep edge they take in its tail.", "The rest of the states lies in shells that aren't named, such as most elements' outer s, or in no orbital, as between the atoms. Most metals' empty p shells aren't projected on, so their neighbours' counts and shares take in part of that weight.", "These states are calculated without spin–orbit coupling, which would split Os 5d and W 5d."], "values": {"filled_shells": {"W 5d": {"electrons_per_atom": 4.9, "centre_eV": -2.99, "lower_mark_eV": -5.8, "upper_mark_eV": -0.5}, "Ru 4d": {"electrons_per_atom": 7.2, "centre_eV": -2.91, "lower_mark_eV": -5.6, "upper_mark_eV": -0.7}, "Os 5d": {"electrons_per_atom": 6.8, "centre_eV": -3.25, "lower_mark_eV": -5.8, "upper_mark_eV": -0.8}}, "states_at_the_fermi_level_per_eV_per_atom": 0.88, "mean_states_per_eV_per_atom_in_ranges_from_the_fermi_level": {"−1.5 to 0 eV": 1.13, "−0.3 to 0 eV": 1.02, "0 to 0.3 eV": 0.7, "0 to 1.5 eV": 0.51}, "shares_at_the_fermi_level_percent": {"Ru 4d": 40, "Os 5d": 36, "W 5d": 14, "the rest": 10}, "states_at_the_fermi_level_per_eV_per_atom_of_its_element": {"W 5d": 0.49, "Ru 4d": 0.95, "Os 5d": 0.84}}, "structure": {"cell": {"a": 5.482, "b": 4.365, "c": 5.493, "beta": 119.84}, "sites": [["W", "1a", 0, 0, 0], ["W", "1b", 0.3332, 0.5, 0.6684], ["Ru", "1a", 0.001, 0, 0.4972], ["Ru", "1a", 0.5044, 0, 1.0008], ["Ru", "1b", 0.8342, 0.5, 0.6676], ["Os", "1a", 0.5007, 0, 0.4996], ["Os", "1b", 0.3357, 0.5, 0.1723], ["Os", "1b", 0.8369, 0.5, 0.1716]], "relaxed_in": "r²SCAN", "starting_structure": "a guess, made by putting other elements into another crystal's structure, and relaxing or resizing it with learned potentials"}, "ground_state": {"method": "r²SCAN", "program": "our DFT code", "energy_above_hull_meV_per_atom": 0, "magnetic_order": "none"}, "notes_on_the_results": {"notes": ["Within 1.5 eV of the Fermi level the density of states, per eV and atom and averaged over about 0.1 eV, is highest (1.51) at the lower end of that range. Within 1.5 eV of the Fermi level it is lowest (0.36) at +0.70 eV."]}, "run_times": {"this_property": ["Our DFT code, r²SCAN single point with density of states (8 atoms, 8×8×8 k-mesh, 2,940-point k-mesh for the density of states): 1.9 min on 16 vCPUs (Intel Xeon)."]}}